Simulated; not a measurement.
{"material": "amorphous Si₆₄Y₃₆ oxynitride with 7% N", "family": "silicate, aluminate and oxynitride glasses", "design": {"Al": 0, "Mg": 0, "Sr": 0, "La": 0, "Y": 36, "Sc": 0, "Ta": 0, "Ti": 0, "nitrogen": 7}, "nominal_atomic_percent": {"Si": 23.2, "Y": 13.05, "O": 59.28, "N": 4.46}, "method": "One small cell of this glass, which a learned potential quenched from the melt. r²SCAN in the DFT code relaxed the atoms without spin, in a cell whose volume the potential had set, and HSE06 was run on the result. A gap lies between a cell's highest filled and lowest empty levels at Γ, so tail and defect states count. The formation energy is from the elements' crystals and O₂ and N₂ molecules, with no correction. The quench is many orders of magnitude faster than any real melt's, and the glass has no hydrogen or pores, so a deposited film may be denser or lighter. This composition may crystallise, unmix or lose nitrogen when it is really melted.", "check_against_measurements": "None of these values has been checked against measurements.", "atoms_in_the_cell": {"N": 3, "O": 48, "Si": 18, "Y": 11}, "shows_crystalline_order": false, "formation_energy_ev_per_atom": -3.107, "r2scan_gap_ev": 4.176, "hse06_gap_ev": 5.107, "relaxation": {"converged": true, "steps": 6, "energy_change_ev": -0.116, "largest_force_left_ev_per_angstrom": 0.068}, "structure_from_the_learned_potential": {"cubic_cell_side_angstrom": 10.324, "positions_angstrom": {"N": [[0.536, 7.506, 8.67], [4.087, 4.572, 9.913], [5.937, 9.671, 9.192]], "O": [[5.93, 0.546, 3.065], [2.6, 6.612, 10.226], [0.331, 6.432, 1.006], [2.484, 7.919, 2.643], [0.898, 2.434, 8.07], [8.371, 8.671, 8.909], [3.133, 8.049, 5.142], [0.221, 0.974, 5.832], [2.125, 9.88, 6.662], [8.982, 3.252, 9.283], [6.053, 1.451, 7.547], [6.829, 4.339, 6.754], [4.894, 9.194, 6.538], [6.668, 7.395, 7.369], [0.446, 2.651, 0.646], [8.397, 0.849, 4.185], [1.454, 4.208, 5.722], [2.565, 2.641, 4.132], [0.858, 6.748, 4.61], [10.238, 0.034, 8.746], [3.814, 0.528, 4.994], [8.507, 8.283, 2.882], [7.294, 6.088, 2.472], [9.547, 4.659, 7.206], [5.422, 1.964, 9.984], [5.31, 5.096, 4.788], [8.476, 4.798, 4.694], [4.038, 9.137, 0.757], [1.213, 4.667, 2.908], [6.015, 2.668, 4.806], [2.398, 0.286, 2.008], [6.094, 7.937, 4.082], [5.123, 7.116, 9.793], [1.008, 9.313, 4.347], [3.073, 2.507, 0.769], [8.431, 1.318, 0.507], [1.434, 8.885, 0.443], [3.521, 6.35, 7.718], [3.486, 0.966, 8.494], [10.238, 2.789, 4.063], [8.518, 3.771, 1.7], [10.034, 8.767, 6.629], [1.017, 4.814, 8.974], [4.216, 3.485, 6.681], [6.463, 8.438, 1.372], [7.59, 9.927, 6.916], [8.593, 2.53, 6.221], [5.201, 3.319, 1.853]], "Si": [[1.104, 7.333, 10.215], [7.0, 8.816, 7.981], [3.922, 6.101, 9.3], [8.345, 4.196, 6.172], [6.99, 7.635, 2.789], [9.899, 8.811, 8.313], [9.41, 1.781, 4.98], [5.1, 0.903, 8.744], [2.631, 9.113, 1.543], [10.318, 3.735, 8.393], [0.68, 9.769, 5.86], [4.538, 3.185, 0.346], [1.823, 7.911, 4.116], [5.507, 3.841, 5.836], [1.321, 3.667, 4.176], [3.512, 9.533, 5.844], [9.151, 2.795, 0.608], [5.4, 8.568, 0.1]], "Y": [[6.26, 0.491, 5.335], [1.853, 4.498, 0.738], [3.981, 1.565, 2.873], [8.154, 1.149, 8.46], [7.77, 0.015, 2.207], [1.661, 1.026, 9.912], [9.625, 6.06, 2.942], [2.561, 2.222, 6.502], [1.342, 6.081, 7.0], [5.224, 6.981, 5.928], [6.771, 4.103, 3.11]]}}, "structure_relaxed_by_dft": {"cubic_cell_side_angstrom": 10.324, "positions_angstrom": {"N": [[0.562, 7.53, 8.664], [4.072, 4.574, 9.93], [5.933, 9.669, 9.182]], "O": [[5.929, 0.529, 3.037], [2.604, 6.622, 10.235], [0.33, 6.44, 1.002], [2.468, 7.932, 2.651], [0.903, 2.459, 8.063], [8.378, 8.67, 8.921], [3.11, 8.047, 5.162], [0.23, 0.975, 5.82], [2.119, 9.88, 6.662], [8.986, 3.258, 9.294], [6.035, 1.452, 7.536], [6.84, 4.296, 6.774], [4.887, 9.188, 6.552], [6.679, 7.39, 7.366], [0.46, 2.664, 0.64], [8.398, 0.846, 4.174], [1.463, 4.212, 5.712], [2.574, 2.65, 4.134], [0.857, 6.737, 4.593], [10.228, 0.035, 8.757], [3.831, 0.534, 5.004], [8.487, 8.271, 2.871], [7.262, 6.081, 2.471], [9.544, 4.656, 7.203], [5.44, 1.961, 9.972], [5.348, 5.075, 4.815], [8.471, 4.803, 4.696], [4.022, 9.136, 0.764], [1.21, 4.661, 2.903], [6.004, 2.65, 4.809], [2.371, 0.293, 2.0], [6.084, 7.962, 4.07], [5.122, 7.119, 9.791], [1.002, 9.314, 4.354], [3.093, 2.485, 0.746], [8.421, 1.353, 0.526], [1.415, 8.883, 0.446], [3.517, 6.336, 7.727], [3.49, 0.959, 8.513], [10.247, 2.784, 4.048], [8.571, 3.794, 1.732], [10.02, 8.765, 6.634], [1.008, 4.832, 8.974], [4.233, 3.48, 6.706], [6.452, 8.449, 1.372], [7.586, 9.927, 6.932], [8.606, 2.518, 6.195], [5.202, 3.293, 1.842]], "Si": [[1.107, 7.328, 10.211], [7.014, 8.806, 7.983], [3.923, 6.105, 9.31], [8.343, 4.185, 6.171], [6.979, 7.631, 2.78], [9.902, 8.815, 8.314], [9.426, 1.772, 4.965], [5.104, 0.907, 8.736], [2.606, 9.121, 1.546], [10.307, 3.75, 8.394], [0.674, 9.767, 5.87], [4.55, 3.176, 0.331], [1.811, 7.915, 4.125], [5.522, 3.817, 5.855], [1.324, 3.669, 4.17], [3.509, 9.531, 5.861], [9.168, 2.812, 0.62], [5.392, 8.57, 0.108]], "Y": [[6.252, 0.47, 5.324], [1.892, 4.501, 0.734], [3.981, 1.563, 2.857], [8.134, 1.157, 8.488], [7.765, 0.022, 2.202], [1.664, 1.043, 9.904], [9.595, 6.009, 2.899], [2.579, 2.248, 6.474], [1.359, 6.103, 7.008], [5.242, 6.995, 5.903], [6.738, 4.1, 3.123]]}}, "run_times": ["a learned potential's quench at 7 K/ps in LAMMPS, 4 melts to a run, 4 runs (400 atoms): 3,558 to 5,885 s each on 4 vCPUs (AMD EPYC).", "a learned potential's quench of 6 small cells in LAMMPS (80 atoms): 373 s on 4 vCPUs (AMD EPYC).", "r²SCAN relaxation, 6 runs (80 atoms): 33 to 110 s each on 16 vCPUs (Intel Xeon).", "r²SCAN single point, 6 runs (80 atoms): 7 to 18 s each on 16 vCPUs (Intel Xeon).", "HSE06 single point, 6 runs (80 atoms): 16 to 38 s each on 16 vCPUs (Intel Xeon)."]}